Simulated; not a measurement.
{"series": "O replaced by 2 Br, on bare tetragonal SrTiO₃(001), TiO₂-ended", "what_changes": "the coverage", "about": "These values are gathered from the members' own records, and the series may have further members that aren't given here. A pair of members is compared in the methods that have both. The methods disagree on it if two put it in opposite orders, each by more than any stated margin, and it's otherwise too close to tell if one is within that margin. Signs are counted likewise. A percentage is null where the mean size is within the margin. Agreement between methods doesn't show that they're right.", "quantities": [{"quantity": "the mean energy of O(surface) + 2 HBr(g) → 2 Br(surface) + H₂O(g), in eV", "methods_and_checks": ["r²SCAN+rVV10, on the lowest structures that a search on learned potentials and DFT's relaxations found. A mean or a change counts from the starting surface. RPBE, rev-vdW-DF2 and HSE06 are single points on the r²SCAN+rVV10 structures and lattice, and of those only rev-vdW-DF2 has dispersion. The cell keeps the untreated lattice, so a modified layer can be strained. Energies have no zero-point, thermal or spin–orbit terms, and none is a barrier. These values haven't been checked against measurements."], "members": [{"member": "0.8 per nm², or 1/4 for each (1×1) cell of the unreconstructed face (a tetragonal cell, with twice the cubic one's area)", "note": "The added atoms lie on the surface, and break none of its back bonds.", "r²SCAN+rVV10": -2.22, "RPBE": -1.59, "rev-vdW-DF2": -1.98, "HSE06": -2.02}, {"member": "2.5 per nm², or 3/4 for each (1×1) cell of the unreconstructed face (a tetragonal cell, with twice the cubic one's area)", "note": "Back bonds broken in the cell, besides those of the atoms that were exchanged: 3. Added atoms that lie beneath a neighbour: 0. Atoms other than H, N, O, S and halogens that lie over 1.2 Å from the starting places that they best match: 1 Ti (up to 3.3 Å). New bonds among the surface's own atoms: 3 Ti–O. These changes count from a shifted, turned or mirrored copy of the starting surface, which is nearer to this structure.", "r²SCAN+rVV10": -2.02, "RPBE": -1.39, "rev-vdW-DF2": -1.8, "HSE06": -1.81}, {"member": "5.0 per nm², or 3/2 for each (1×1) cell of the unreconstructed face (a tetragonal cell, with twice the cubic one's area)", "note": "Back bonds broken in the cell, besides those of the atoms that were exchanged: 8. Added atoms that lie beneath a neighbour: 3. Atoms other than H, N, O, S and halogens that lie over 1.2 Å from the starting places that they best match: 2 Sr (up to 4.4 Å; 2 lifted by over 1.5 Å, and at most 4.3) and 2 Ti (up to 3.3 Å; 2 lifted by over 1.5 Å, and at most 1.7). New bonds among the surface's own atoms: 2 Ti–O.", "r²SCAN+rVV10": -1.48, "RPBE": -0.84, "rev-vdW-DF2": -1.28, "HSE06": -1.27}], "agreement": {"margin": 0.03, "all methods": {"on_each_member's_sign": {"agree": 3, "disagree": 0}, "on_each_pair's_order": {"agree": 3, "disagree": 0}}, "RPBE against r²SCAN+rVV10": {"on_each_member's_sign": {"agree": 3, "disagree": 0}, "on_each_pair's_order": {"agree": 3, "disagree": 0}, "mean_difference": 0.633, "mean_absolute_difference_as_percent_of_the_mean_size": 33.2, "mean_absolute_difference_in_changes_between_members_as_percent_of_their_mean_size": 1.4}, "rev-vdW-DF2 against r²SCAN+rVV10": {"on_each_member's_sign": {"agree": 3, "disagree": 0}, "on_each_pair's_order": {"agree": 3, "disagree": 0}, "mean_difference": 0.22, "mean_absolute_difference_as_percent_of_the_mean_size": 11.5, "mean_absolute_difference_in_changes_between_members_as_percent_of_their_mean_size": 5.4}, "HSE06 against r²SCAN+rVV10": {"on_each_member's_sign": {"agree": 3, "disagree": 0}, "on_each_pair's_order": {"agree": 3, "disagree": 0}, "mean_difference": 0.207, "mean_absolute_difference_as_percent_of_the_mean_size": 10.8, "mean_absolute_difference_in_changes_between_members_as_percent_of_their_mean_size": 1.4}}}, {"quantity": "the rise of the vacuum level over the slab's inside, in eV", "methods_and_checks": [{"for": ["0.8 per nm², or 1/4 for each (1×1) cell of the unreconstructed face (a tetragonal cell, with twice the cubic one's area)"], "about": "r²SCAN+rVV10, on the lowest structures that a search on learned potentials and DFT's relaxations found. A mean or a change counts from the starting surface. RPBE, rev-vdW-DF2 and HSE06 are single points on the r²SCAN+rVV10 structures and lattice, and of those only rev-vdW-DF2 has dispersion. The cell keeps the untreated lattice, so a modified layer can be strained. Energies have no zero-point, thermal or spin–orbit terms, and none is a barrier. These values haven't been checked against measurements."}, {"for": ["2.5 per nm², or 3/4 for each (1×1) cell of the unreconstructed face (a tetragonal cell, with twice the cubic one's area)", "5.0 per nm², or 3/2 for each (1×1) cell of the unreconstructed face (a tetragonal cell, with twice the cubic one's area)"], "about": "r²SCAN+rVV10, on the lowest structures that a search on learned potentials and DFT's relaxations found. A mean or a change counts from the starting surface. RPBE, rev-vdW-DF2 and HSE06 are single points on the r²SCAN+rVV10 structures and lattice, and of those only rev-vdW-DF2 has dispersion. The cell keeps the untreated lattice, so a modified layer can be strained. Energies have no zero-point, thermal or spin–orbit terms, and none is a barrier. These values haven't been checked against measurements. A rebuilt layer's shift of levels depends on the structure that its search ended in, which all the methods share. In 76 such layers a second search moved it by a mean 22% (0.24 eV) in r²SCAN+rVV10, and by up to 2 eV, with a change of sign. It moved 78 plain overlayers' shifts by a mean 4%, and seven of those by 0.05 to 0.5 eV."}], "members": [{"member": "0.8 per nm², or 1/4 for each (1×1) cell of the unreconstructed face (a tetragonal cell, with twice the cubic one's area)", "r²SCAN+rVV10": 0.88, "RPBE": 0.88, "rev-vdW-DF2": 0.8, "HSE06": 0.92}, {"member": "2.5 per nm², or 3/4 for each (1×1) cell of the unreconstructed face (a tetragonal cell, with twice the cubic one's area)", "r²SCAN+rVV10": 1.5, "RPBE": 1.5, "rev-vdW-DF2": 1.32, "HSE06": 1.57}, {"member": "5.0 per nm², or 3/2 for each (1×1) cell of the unreconstructed face (a tetragonal cell, with twice the cubic one's area)", "r²SCAN+rVV10": 1.05, "RPBE": 1.06, "rev-vdW-DF2": 0.88, "HSE06": 1.11}], "agreement": {"margin": 0.03, "all methods": {"on_each_member's_sign": {"agree": 3, "disagree": 0}, "on_each_pair's_order": {"agree": 3, "disagree": 0}}, "RPBE against r²SCAN+rVV10": {"on_each_member's_sign": {"agree": 3, "disagree": 0}, "on_each_pair's_order": {"agree": 3, "disagree": 0}, "mean_difference": 0.00333, "mean_absolute_difference_as_percent_of_the_mean_size": 0.3, "mean_absolute_difference_in_changes_between_members_as_percent_of_their_mean_size": 1.6}, "rev-vdW-DF2 against r²SCAN+rVV10": {"on_each_member's_sign": {"agree": 3, "disagree": 0}, "on_each_pair's_order": {"agree": 3, "disagree": 0}, "mean_difference": -0.143, "mean_absolute_difference_as_percent_of_the_mean_size": 12.5, "mean_absolute_difference_in_changes_between_members_as_percent_of_their_mean_size": 16.1}, "HSE06 against r²SCAN+rVV10": {"on_each_member's_sign": {"agree": 3, "disagree": 0}, "on_each_pair's_order": {"agree": 3, "disagree": 0}, "mean_difference": 0.0567, "mean_absolute_difference_as_percent_of_the_mean_size": 5.0, "mean_absolute_difference_in_changes_between_members_as_percent_of_their_mean_size": 4.8}}}, {"quantity": "the energy to take off SrBr₂(g), in eV", "methods_and_checks": ["r²SCAN+rVV10. Each value is one local removal from the lowest structure that a search found, with ligands from within 5 Å. What stays behind was only relaxed, so a value is an upper bound, and can jump by several eV between members with the atom that was within reach and how well its hole heals. All the methods share those structures, so their agreement doesn't make such a jump a trend in etching. None has been checked against a measurement. RPBE, rev-vdW-DF2 and HSE06 are single points on the r²SCAN+rVV10 structures and lattice, and of those only rev-vdW-DF2 has dispersion. The cell keeps the untreated lattice, so a modified layer can be strained. Energies have no zero-point, thermal or spin–orbit terms, and none is a barrier."], "members": [{"member": "2.5 per nm², or 3/4 for each (1×1) cell of the unreconstructed face (a tetragonal cell, with twice the cubic one's area)", "note": "Bonds cut: 7 Sr–O, 2 Ti–Br and 1 Sr–Br. It had none of its 2 ligands, and took 2 from other atoms.", "r²SCAN+rVV10": 4.4, "RPBE": 1.51, "rev-vdW-DF2": 3.93, "HSE06": 2.86}, {"member": "5.0 per nm², or 3/2 for each (1×1) cell of the unreconstructed face (a tetragonal cell, with twice the cubic one's area)", "note": "Bonds cut: 2 Sr–O, 3 Sr–Br and 2 Ti–Br. It had 2 of its 2 ligands already.", "r²SCAN+rVV10": 2.78, "RPBE": 0.3, "rev-vdW-DF2": 2.43, "HSE06": 1.54}], "agreement": {"margin": 0.03, "all methods": {"on_each_member's_sign": {"agree": 2, "disagree": 0}, "on_each_pair's_order": {"agree": 1, "disagree": 0}}, "RPBE against r²SCAN+rVV10": {"on_each_member's_sign": {"agree": 2, "disagree": 0}, "on_each_pair's_order": {"agree": 1, "disagree": 0}, "mean_difference": -2.69, "mean_absolute_difference_as_percent_of_the_mean_size": 74.8, "mean_absolute_difference_in_changes_between_members_as_percent_of_their_mean_size": 25.3}, "rev-vdW-DF2 against r²SCAN+rVV10": {"on_each_member's_sign": {"agree": 2, "disagree": 0}, "on_each_pair's_order": {"agree": 1, "disagree": 0}, "mean_difference": -0.41, "mean_absolute_difference_as_percent_of_the_mean_size": 11.4, "mean_absolute_difference_in_changes_between_members_as_percent_of_their_mean_size": 7.4}, "HSE06 against r²SCAN+rVV10": {"on_each_member's_sign": {"agree": 2, "disagree": 0}, "on_each_pair's_order": {"agree": 1, "disagree": 0}, "mean_difference": -1.39, "mean_absolute_difference_as_percent_of_the_mean_size": 38.7, "mean_absolute_difference_in_changes_between_members_as_percent_of_their_mean_size": 18.5}}}, {"quantity": "the energy to take off TiBr₄(g), in eV", "methods_and_checks": ["r²SCAN+rVV10. Each value is one local removal from the lowest structure that a search found, with ligands from within 5 Å. What stays behind was only relaxed, so a value is an upper bound, and can jump by several eV between members with the atom that was within reach and how well its hole heals. All the methods share those structures, so their agreement doesn't make such a jump a trend in etching. None has been checked against a measurement. RPBE, rev-vdW-DF2 and HSE06 are single points on the r²SCAN+rVV10 structures and lattice, and of those only rev-vdW-DF2 has dispersion. The cell keeps the untreated lattice, so a modified layer can be strained. Energies have no zero-point, thermal or spin–orbit terms, and none is a barrier."], "members": [{"member": "2.5 per nm², or 3/4 for each (1×1) cell of the unreconstructed face (a tetragonal cell, with twice the cubic one's area)", "note": "Bonds cut: 1 Sr–Br, 4 Ti–Br and 3 Ti–O. It had 3 of its 4 ligands, and took 1 from other atoms.", "r²SCAN+rVV10": 5.05, "RPBE": 2.27, "rev-vdW-DF2": 4.37, "HSE06": 3.93}, {"member": "5.0 per nm², or 3/2 for each (1×1) cell of the unreconstructed face (a tetragonal cell, with twice the cubic one's area)", "note": "Bonds cut: 5 Ti–O, 2 Sr–Br and 6 Ti–Br. It had 1 of its 4 ligands, and took 3 from other atoms.", "r²SCAN+rVV10": 2.76, "RPBE": -0.56, "rev-vdW-DF2": 2.25, "HSE06": 1.14}], "agreement": {"margin": 0.03, "all methods": {"on_each_member's_sign": {"agree": 1, "disagree": 1}, "on_each_pair's_order": {"agree": 1, "disagree": 0}}, "RPBE against r²SCAN+rVV10": {"on_each_member's_sign": {"agree": 1, "disagree": 1}, "on_each_pair's_order": {"agree": 1, "disagree": 0}, "mean_difference": -3.05, "mean_absolute_difference_as_percent_of_the_mean_size": 78.1, "mean_absolute_difference_in_changes_between_members_as_percent_of_their_mean_size": 23.6}, "rev-vdW-DF2 against r²SCAN+rVV10": {"on_each_member's_sign": {"agree": 2, "disagree": 0}, "on_each_pair's_order": {"agree": 1, "disagree": 0}, "mean_difference": -0.595, "mean_absolute_difference_as_percent_of_the_mean_size": 15.2, "mean_absolute_difference_in_changes_between_members_as_percent_of_their_mean_size": 7.4}, "HSE06 against r²SCAN+rVV10": {"on_each_member's_sign": {"agree": 2, "disagree": 0}, "on_each_pair's_order": {"agree": 1, "disagree": 0}, "mean_difference": -1.37, "mean_absolute_difference_as_percent_of_the_mean_size": 35.1, "mean_absolute_difference_in_changes_between_members_as_percent_of_their_mean_size": 21.8}}}]}